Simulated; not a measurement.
{"formula": "Lu4N2S3", "space_group": "C2/m", "property": "orbital make-up of the electronic states", "method": {"name": "r²SCAN, with Löwdin's projections of the states", "program": "our DFT code", "known_error": "In our tests on 61 crystals, our DFT code and VASP agreed within 0.05 eV on a centre and 1 point on a share nine times in ten, but another choice of orbitals often changes a share by 10 to 60% of itself, and typically moves a centre by 0.1 eV, or by 0.3 for an early metal's d and 0.7 for a metal's p."}, "notes": ["Our DFT code projects the states on free atoms' orbitals, made orthogonal by Löwdin's method, and our own script averages over energy, so counts and shares are approximate.", "A shell's centre is the mean energy of the middle 80% of its filled states, over all its element's atoms, and its marks are the means around their 10% and 90% points. Its count includes its share of the bonds, so a formally empty shell has one too.", "What a shell has below the lowest energy that is counted, as in the 2s bands of N, O and F, is left out, so its count can be short.", "Energies are from the valence-band top, and states are counted down to −12 eV. A shell may have gaps between its marks, so its centre is a mean and needn't be a level. Weight in a distant band can pull a mark far out, and the centre too.", "The shares of the highest filled and the lowest empty state are means over any states that are degenerate with them. Those within 0.3 eV can differ, since a flatter band nearby can outweigh that state.", "The rest of the states lies in shells that aren't named, such as most elements' outer s, or in no orbital, as between the atoms. Most metals' empty p shells aren't projected on, so their neighbours' counts and shares take in part of that weight.", "The d shell of Lu is wide enough to take in part of the neighbours' states, so its weight in the filled states can be too high.", "r²SCAN puts Lu's filled 4f levels too high, so their centre is too shallow, and their share of the highest filled states can be too high.", "These states are calculated without spin–orbit coupling, which would split Lu 4f.", "The remaining notes are on the crystal's structure and ground state.", "The gap in r²SCAN is typically 20 to 30% too narrow, by our tests."], "caution": "The crystal's structure or ground state is in some doubt; see the notes after the results.", "values": {"filled_shells": {"Lu 5d": {"electrons_per_atom": 1.5, "centre_eV": -2.46, "lower_mark_eV": -4.3, "upper_mark_eV": -1.0}, "Lu 4f": {"electrons_per_atom": 14.0, "centre_eV": -3.47, "lower_mark_eV": -3.9, "upper_mark_eV": -3.0}, "N 2p": {"electrons_per_atom": 4.1, "centre_eV": -1.59, "lower_mark_eV": -3.4, "upper_mark_eV": -0.7}, "S 3p": {"electrons_per_atom": 4.7, "centre_eV": -2.93, "lower_mark_eV": -4.5, "upper_mark_eV": -1.3}}, "shares_within_0.3_eV_of_the_valence_band_top_percent": {"N 2p": 54, "S 3p": 28, "Lu 5d": 8, "Lu 4f": 7, "the rest": 4}, "shares_within_0.3_eV_of_the_conduction_band_bottom_percent": {"Lu 5d": 77, "S 3p": 11, "N 2p": 5, "the rest": 7}, "shares_of_the_highest_filled_state_percent": {"N 2p": 56, "S 3p": 29, "Lu 4f": 6, "Lu 5d": 6, "the rest": 3}, "shares_of_the_lowest_empty_state_percent": {"Lu 5d": 75, "S 3p": 12, "N 2p": 6, "Lu 4f": 1, "the rest": 7}}, "structure": {"cell": {"a": 12.566, "b": 3.72, "c": 9.575, "beta": 127.72}, "sites": [["Lu", "4i", 0.237, 0, 0.3508], ["Lu", "4i", 0.4365, 0, 0.1471], ["N", "4i", 0.3586, 0, 0.6368], ["S", "2a", 0, 0, 0], ["S", "4i", 0.1753, 0, 0.784]], "relaxed_in": "r²SCAN", "starting_structure": "a guess, made by putting other elements into another crystal's structure, and relaxing or resizing it with learned potentials"}, "ground_state": {"method": "r²SCAN", "program": "our DFT code", "energy_above_hull_meV_per_atom": 15, "magnetic_order": "none"}, "notes_on_the_results": {"notes": ["The remaining notes are on the crystal's structure and ground state.", "Learned potentials relaxed some other structures of this formula and put them higher, and DFT didn't calculate them, so one may still be lower."]}, "run_times": {"this_property": ["Our DFT code, r²SCAN single point with density of states (9 atoms, 7×7×7 k-mesh, 16×16×16 k-mesh for the density of states): 86 s on 16 vCPUs (Intel Xeon)."]}}